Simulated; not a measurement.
{"material": "P4/mmm FePd(001) on F-43m ZnTe(100)", "family": "metals on semiconductors and insulators", "design": {"substrate": "ZnTe", "film": "FePd", "fit": 1}, "method": "One abrupt interface between two stoichiometric slabs in vacuum, at 0 K, with the film strained to the substrate. Indices are on the axes of each space group's standard setting. Each crystal was relaxed beforehand in r²SCAN+rVV10 in VASP. The learned potential PET-MAD ranked its faces and endings, and with D3 chose the arrangement, and but for magnetic metals and some other magnets set the film's thinning and inner displacements and each slab's far face, which DFT holds as they are. r²SCAN+rVV10 in our DFT code (PAW, 480 eV, dipole correction) relaxed up to 6 Å on each side of the interface, and the same atoms of each slab alone, for up to three pairs of endings. The values are those of the pair with the highest work of separation less the cost of its two cuts, which is the potential's less what the bare slabs gain in DFT. Band edges are those of the unstrained bulk crystals in HSE06, plus any spin–orbit shift from r²SCAN in VASP, lined up by the atoms' potentials in each slab's middle, and followed to the interface along any field there.", "check_against_measurements": {"summary": "The barriers were compared with published measurements on 249 pairs, whatever face was measured and with a pair's two barriers related by its measured gap, and were 0.45 eV off for electrons and 0.53 for holes (root mean square), with the largest misses on wide gaps. Their differences between two substrates under one metal beat predicting none, though for electrons only narrowly without the gaps of over 5 eV, but those between two metals on one substrate didn't: they were 0.44 eV off against 0.38, though 70% of those measured at 0.2 eV or more had the right sign. The works were compared with those of 62 pairs, mostly from liquid drops on ceramics or glass and then raised by 28% (the median by which the solid metals' calculated surface energies exceed their liquids' measured surface tensions), and were 0.76 J/m² too high on average, most of all on nitrides, SiC and diamond, and their differences were worse than predicting none (1.04 against 0.54 J/m²). The dipole is unchecked. Where two metals' barriers were calculated to differ by 0.65 eV or more, the measured difference was typically a third of that, so a ranking of metals is the calculation's, and may not hold in real contacts. The 25 electron barriers that were calculated at 0.6 eV or less, with 1.5 eV or more for holes, were 0.5 eV too low on average. About a fifth of the library was added after this comparison: most of its magnets, ordered alloys and semimetals, every crystal of over 24 atoms, and those with Pr, Nd or a noble gas. Eleven electron barriers with those metals, seven of them Cr's, were then 0.77 eV off, or 0.43 without Cr on BN, which was 2.2 eV too low. Three more were stopped unfinished.", "properties": {"electron barrier": {"bar": "missed, with an error in a change of substrate of 0.63 eV, against a bar of 0.40 and 1.31 for predicting no change", "least_change_taken_as_resolved": "0.65 eV"}, "hole barrier": {"bar": "missed, with an error in a change of substrate of 0.80 eV, against a bar of 0.40 and 1.71 for predicting no change", "least_change_taken_as_resolved": "0.8 eV"}}, "failed": {"a barrier's change between two metals on one substrate": "an error of 0.44 eV, against a bar of 0.40 and 0.38 for predicting no change", "work of separation": "an error in a change of 1.04 J/m², against a bar of 0.45 and 0.54 for predicting no change"}}, "known_limit": "Against measurements of liquid metals on crystals with a gap, this method's works of separation did worse than predicting no change. They are those of ideal, clean faces, and can be many times the measured ones, above all on diamond, SiC and nitrides. Our DFT code often warns that a k-mesh, which is shifted off Γ, lacks the crystal's symmetry. For 107 bulk crystals with that warning, the HSE06 gaps were within 0.1 eV of VASP's. Its effect on the slabs is untested.", "warnings": ["r²SCAN often makes a magnetic metal's moments too large, as it may FePd's.", "Nothing tests how far the two crystals would react in time, or whether this interface could be grown. Other faces, endings or oxygen contents can give very different values."], "caution": "Some of these results are doubtful; see the notes after them.", "substrate": {"formula": "ZnTe", "space_group": "F-43m", "lattice_lengths_A": [6.085, 6.085, 6.085], "face": "(100)", "cells_in_the_ending": 2, "outer_planes_before_relaxing": "Te, Zn₂ at 1.5 Å", "on_the_relaxed_bare_face": "each element's outermost atom lies at a depth of 0.0 Å for Te and 1.9 Å for Zn", "hse06_gap_eV": 2.03, "r2scan_rvv10_gap_without_spin_orbit_coupling_eV": 1.83, "spin_orbit_coupling_included": true, "bare_ionisation_energy_eV": 6.17, "bare_electron_affinity_eV": 4.14}, "film": {"formula": "FePd", "space_group": "P4/mmm", "lattice_lengths_A": [2.7, 2.7, 3.721], "face": "(001)", "cells_in_the_ending": 1, "outer_planes_before_relaxing": "Fe, Pd at 1.9 Å", "on_the_relaxed_bare_face": "each element's outermost atom lies at a depth of 0.0 Å for Fe and 1.8 Å for Pd", "note": "The lattice lengths are the unstrained crystal's, and the bare levels the strained film's.", "bare_work_function_eV": 4.45}, "fit": "5 cells of FePd(001) on 2 of ZnTe(100), with [2-10] along [001], in 37.0 Å² and 64 atoms; the film is strained by +0.8% and +0.8% in the plane and −0.9% along its normal", "values": {"electron_barrier_eV": 1.59, "hole_barrier_eV": 0.44, "work_of_separation_J_per_m2": 2.03, "shortest_distance_across_A": 2.52, "interface_dipole_eV": -1.29}, "standard_errors": {}, "definitions": {"electron_barrier_eV": "The substrate's conduction edge less the Fermi level.", "hole_barrier_eV": "The Fermi level less the substrate's valence edge.", "work_of_separation_J_per_m2": "The energy to part the interface into two relaxed slabs, with the film still strained.", "shortest_distance_across_A": "The shortest distance between an atom of the substrate and one of the film.", "interface_dipole_eV": "How far joining raises the film's levels against the substrate's, from where a common vacuum level puts them."}, "search": ["the learned potential PET-MAD, with D3's dispersion, relaxed 32 placings of 4 pairs of endings, and has a work of separation of 2.66 J/m² for this one", "ZnTe(100) is made neutral by a partly filled outer plane, and ends, before relaxing and in 2 cells of its face, in Te, Zn₂ at 1.5 Å", "FePd ends, before relaxing and in one cell of its face, in Fe, Pd at 1.9 Å", "the potential has no spin, and was given Cr in place of Fe", "in the search, magnetic FePd kept its bulk's structure throughout"], "other_endings": ["in the same DFT with ZnTe ending in Zn, Te₂ at 1.5 Å, which ranks 0.08 J/m² behind: electron barrier 1.24 eV, hole barrier 0.80 eV, dipole +0.06 eV and work of separation 1.73 J/m², with a bare ionisation energy of 5.18 eV for ZnTe and Fe–Zn nearest across (its joined cell's furthest atom, of Zn, moved 2.00 Å; less sure, for a rearranged joined cell, a rearranged bare slab and a slab that may have changed form)", "in the same DFT with ZnTe ending in Zn, Te₂ at 1.5 Å and FePd ending in Pd, Fe at 1.9 Å, which ranks 0.28 J/m² behind: electron barrier 1.17 eV, hole barrier 0.86 eV, dipole +0.38 eV and work of separation 1.45 J/m², with a bare ionisation energy of 5.18 eV for ZnTe, a bare work function of 4.70 eV for FePd and Pd–Zn nearest across (its joined cell's furthest atom, of Zn, moved 0.66 Å; less sure, for a rearranged bare slab)"], "bonding": "shortest distance across 2.52 Å (Fe–Zn, the film's atom first); contacts within 1.17 times their covalent radii and 0.7 Å of both atoms' shortest: Fe–Zn 10.8 per nm² at 2.52–2.68 Å, Fe–Te 10.8 per nm² at 2.64–2.68 Å", "magnetism": ["bulk FePd is ferromagnetic, with 3.2 µB on Fe and 3.5 µB for each formula unit, which came lowest from 6 collinear starts in VASP's r²SCAN before it was relaxed, by 87 meV for each magnetic atom; longer and non-collinear orders weren't tried, and the real crystal's may differ", "in our DFT code's spheres, which differ from VASP's, its magnetic atoms nearest the interface have 3.0 to 3.2 µB on Fe, against 3.3 µB on Fe at the bare face; inside the slab they have 3.3 µB on Fe", "with spins started as in the bulk, the joined cell has 69.9 µB, and its parts 70.4"], "moments_of_the_structures_atoms_bohr_magnetons": [-0.0, -0.0, -0.0, -0.0, -0.0, -0.0, -0.0, -0.0, 0.0, -0.0, -0.0, -0.0, -0.0, -0.0, 0.0, -0.0, 0.0, 0.0, 0.0, 0.0, -0.01, -0.03, -0.03, -0.0, 0.3, 3.33, 0.39, 3.27, 0.38, 3.28, 0.39, 3.14, 0.3, 3.33, 0.39, 3.27, 0.4, 3.28, 0.35, 3.15, 0.3, 3.33, 0.39, 3.28, 0.38, 3.28, 0.38, 2.95, 0.3, 3.33, 0.39, 3.27, 0.39, 3.28, 0.38, 3.18, 0.3, 3.33, 0.39, 3.27, 0.38, 3.27, 0.38, 3.19], "structure": {"cell_A": [[4.303, 4.303, 0.0], [-4.303, 4.303, 0.0], [0.0, 0.0, 46.08]], "symbols": "Te Zn Zn Te Te Zn Zn Te Te Zn Zn Te Te Zn Zn Te Te Zn Zn Te Te Zn Zn Te Pd Fe Pd Fe Pd Fe Pd Fe Pd Fe Pd Fe Pd Fe Pd Fe Pd Fe Pd Fe Pd Fe Pd Fe Pd Fe Pd Fe Pd Fe Pd Fe Pd Fe Pd Fe Pd Fe Pd Fe", "substrate_atoms": 24, "positions_from_the_learned_potential_A": [[0.01, 6.44, 6.94], [-1.57, 6.46, 8.86], [1.58, 6.46, 8.87], [-2.15, 4.31, 10.26], [2.15, 4.31, 10.26], [-0.0, 0.02, 11.8], [0.0, 4.28, 11.8], [0.0, 6.45, 13.31], [0.0, 2.15, 13.31], [2.15, 2.15, 14.83], [-2.15, 2.15, 14.83], [-2.15, 4.3, 16.35], [2.15, 4.3, 16.35], [-4.3, 4.3, 17.87], [0.0, 4.3, 17.87], [0.0, 6.45, 19.39], [0.0, 2.15, 19.39], [-2.19, 6.34, 20.94], [-2.13, 2.24, 20.91], [-2.11, 4.28, 22.54], [2.28, 4.3, 22.33], [-0.06, 7.9, 24.07], [0.86, 5.2, 24.38], [0.1, 2.3, 24.43], [-2.45, 3.19, 39.14], [-3.31, 4.91, 37.3], [-2.45, 3.19, 35.45], [-3.31, 4.91, 33.61], [-2.45, 3.19, 31.77], [-3.31, 4.91, 29.92], [-2.45, 3.19, 28.08], [-3.31, 4.91, 26.23], [0.13, 2.33, 39.14], [-0.73, 4.05, 37.3], [0.13, 2.33, 35.45], [-0.73, 4.05, 33.61], [0.13, 2.33, 31.77], [-0.73, 4.05, 29.92], [0.13, 2.33, 28.08], [-0.73, 4.05, 26.23], [0.99, 4.91, 39.14], [0.13, 6.64, 37.3], [0.99, 4.91, 35.45], [0.13, 6.64, 33.61], [0.99, 4.91, 31.77], [0.13, 6.64, 29.92], [0.99, 4.91, 28.08], [0.13, 6.64, 26.23], [3.57, 4.05, 39.14], [2.71, 5.78, 37.3], [3.57, 4.05, 35.45], [2.71, 5.78, 33.61], [3.57, 4.05, 31.77], [2.71, 5.78, 29.92], [3.57, 4.05, 28.08], [2.71, 5.78, 26.23], [-1.59, 5.78, 39.14], [1.85, 3.19, 37.3], [-1.59, 5.78, 35.45], [1.85, 3.19, 33.61], [-1.59, 5.78, 31.77], [1.85, 3.19, 29.92], [-1.59, 5.78, 28.08], [1.85, 3.19, 26.23]], "relaxed_positions_A": [[0.01, 6.44, 6.94], [-1.57, 6.46, 8.86], [1.58, 6.46, 8.87], [-2.15, 4.31, 10.26], [2.15, 4.31, 10.26], [-0.0, 0.02, 11.8], [0.0, 4.28, 11.8], [0.0, 6.45, 13.31], [0.0, 2.15, 13.31], [2.15, 2.15, 14.83], [-2.15, 2.15, 14.83], [-2.15, 4.3, 16.35], [2.15, 4.3, 16.35], [-4.3, 4.3, 17.87], [0.0, 4.3, 17.87], [0.0, 6.45, 19.39], [0.0, 2.15, 19.39], [-2.2, 6.4, 20.91], [-2.11, 2.21, 20.91], [-2.13, 4.31, 22.5], [2.17, 4.3, 22.37], [-0.09, 7.78, 23.97], [0.22, 5.12, 24.04], [-0.05, 2.16, 24.5], [-2.66, 3.07, 39.07], [-3.52, 4.79, 37.23], [-2.66, 3.07, 35.38], [-3.52, 4.79, 33.54], [-2.66, 3.07, 31.69], [-3.52, 4.8, 29.85], [-2.66, 3.06, 28.03], [-3.48, 4.64, 26.2], [-0.08, 2.21, 39.07], [-0.94, 3.93, 37.23], [-0.08, 2.21, 35.38], [-0.94, 3.93, 33.54], [-0.08, 2.21, 31.69], [-0.95, 3.93, 29.85], [-0.08, 2.21, 27.97], [-0.97, 4.04, 26.18], [0.78, 4.79, 39.07], [-0.08, 6.52, 37.23], [0.78, 4.79, 35.38], [-0.08, 6.52, 33.54], [0.78, 4.79, 31.69], [-0.09, 6.51, 29.85], [0.78, 4.79, 28.01], [-0.08, 6.5, 26.13], [3.37, 3.93, 39.07], [2.51, 5.66, 37.23], [3.37, 3.93, 35.38], [2.51, 5.66, 33.54], [3.37, 3.93, 31.69], [2.52, 5.64, 29.85], [3.36, 3.93, 27.99], [2.33, 5.66, 26.13], [-1.8, 5.66, 39.07], [1.65, 3.07, 37.23], [-1.8, 5.66, 35.38], [1.65, 3.07, 33.54], [-1.8, 5.66, 31.69], [1.64, 3.08, 29.85], [-1.81, 5.66, 28.0], [1.81, 3.12, 26.12]], "largest_force_eV_per_A": 0.052}, "notes_on_the_results": {"warnings": ["ZnTe's bare levels, and so the dipole, are those of its partly filled plane, and may be far from a real surface's. So may the line-up, where the crystals hardly bond."]}, "run_times": ["structure search with the learned potential PET-MAD and D3 (64 atoms): 103 s on 16 vCPUs (AMD EPYC).", "r²SCAN+rVV10 potentials and edges of a bulk crystal in our DFT code (2 atoms): 4 s on 16 vCPUs (AMD EPYC).", "HSE06 band edges of a bulk crystal in our DFT code (2 atoms): 26 s on 16 vCPUs (Intel Xeon).", "r²SCAN+rVV10 relaxation of a slab in our DFT code, 7 runs (24 to 64 atoms): 30 to 1,921 s each on 16 vCPUs (Intel Xeon).", "r²SCAN+rVV10 single point of a slab in our DFT code, 5 runs (24 to 64 atoms): 35 to 514 s each on 16 vCPUs (Intel Xeon).", "r²SCAN+rVV10 single point of a slab in our DFT code, 2 runs (64 atoms): 268 to 491 s each on 60 vCPUs (Intel Xeon)."]}